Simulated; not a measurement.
{"material": "amorphous Al₆₃Si₃₇ oxynitride with 21% N", "family": "silicate, aluminate and oxynitride glasses", "design": {"Al": 63, "Mg": 0, "Sr": 0, "La": 0, "Y": 0, "Sc": 0, "Ta": 0, "Ti": 0, "nitrogen": 21}, "nominal_atomic_percent": {"Al": 24.95, "Si": 14.65, "O": 47.71, "N": 12.68}, "method": "One small cell of this glass, which a learned potential quenched from the melt. r²SCAN in the DFT code relaxed the atoms without spin, in a cell whose volume the potential had set, and HSE06 was run on the result. A gap lies between a cell's highest filled and lowest empty levels at Γ, so tail and defect states count. The formation energy is from the elements' crystals and O₂ and N₂ molecules, with no correction. The quench is many orders of magnitude faster than any real melt's, and the glass has no hydrogen or pores, so a deposited film may be denser or lighter. This composition may crystallise, unmix or lose nitrogen when it is really melted.", "check_against_measurements": "None of these values has been checked against measurements.", "atoms_in_the_cell": {"Al": 20, "N": 10, "O": 39, "Si": 12}, "shows_crystalline_order": false, "formation_energy_ev_per_atom": -2.6, "r2scan_gap_ev": 3.804, "hse06_gap_ev": 4.745, "relaxation": {"converged": true, "steps": 7, "energy_change_ev": -0.082, "largest_force_left_ev_per_angstrom": 0.037}, "structure_from_the_learned_potential": {"cubic_cell_side_angstrom": 9.914, "positions_angstrom": {"Al": [[0.949, 8.88, 3.418], [8.351, 7.769, 2.261], [0.607, 0.432, 7.825], [3.628, 6.891, 3.364], [5.691, 6.26, 0.868], [5.911, 8.655, 4.08], [4.863, 5.492, 5.373], [3.185, 1.965, 6.377], [7.154, 0.815, 2.003], [5.153, 8.884, 1.504], [0.24, 0.38, 0.834], [8.369, 2.506, 9.454], [7.307, 3.121, 4.654], [4.138, 6.355, 8.096], [1.617, 5.589, 9.713], [5.18, 3.222, 3.021], [8.583, 1.573, 6.578], [0.863, 2.161, 4.343], [2.524, 8.521, 8.729], [6.323, 4.588, 8.249]], "N": [[5.955, 5.761, 6.876], [8.561, 6.995, 6.093], [4.978, 5.239, 9.344], [6.888, 2.913, 8.471], [6.901, 8.911, 2.5], [1.164, 3.596, 3.221], [5.505, 0.554, 8.271], [3.59, 2.296, 2.675], [0.923, 5.627, 5.312], [2.53, 4.278, 0.816]], "O": [[7.01, 8.179, 7.747], [2.825, 6.867, 9.399], [8.464, 1.15, 0.771], [1.253, 1.736, 1.251], [5.757, 8.069, 9.892], [6.769, 2.225, 3.107], [4.279, 8.131, 7.796], [4.618, 7.15, 1.929], [3.993, 1.061, 5.124], [9.447, 1.889, 8.13], [1.627, 7.766, 7.238], [2.14, 0.9, 7.248], [4.425, 9.512, 3.144], [1.77, 0.619, 3.776], [7.828, 5.753, 8.576], [7.045, 9.13, 5.295], [7.512, 6.399, 1.142], [8.961, 6.64, 3.436], [9.186, 2.03, 5.014], [5.227, 4.39, 1.684], [8.645, 3.992, 0.396], [6.917, 1.955, 6.082], [3.321, 5.781, 6.612], [2.071, 3.086, 5.479], [3.348, 5.225, 4.085], [2.208, 7.779, 3.346], [5.653, 0.721, 1.034], [0.093, 6.265, 0.382], [4.238, 2.544, 9.753], [0.929, 9.473, 9.303], [5.016, 7.136, 4.513], [4.555, 2.814, 7.065], [9.795, 8.946, 1.953], [1.214, 5.207, 8.034], [5.66, 4.039, 4.534], [3.571, 9.658, 0.033], [9.064, 9.769, 6.874], [8.309, 4.522, 4.91], [9.647, 8.978, 4.589]], "Si": [[9.157, 5.895, 4.863], [5.913, 2.012, 7.435], [7.341, 6.681, 7.202], [3.467, 0.883, 3.629], [1.897, 4.489, 4.468], [2.087, 2.986, 1.906], [5.659, 8.771, 8.392], [8.6, 5.563, 0.174], [4.614, 0.992, 9.704], [1.656, 6.18, 6.814], [4.16, 4.07, 0.414], [8.552, 8.681, 5.69]]}}, "structure_relaxed_by_dft": {"cubic_cell_side_angstrom": 9.914, "positions_angstrom": {"Al": [[0.972, 8.873, 3.43], [8.376, 7.762, 2.288], [0.603, 0.444, 7.828], [3.632, 6.882, 3.363], [5.708, 6.27, 0.851], [5.909, 8.66, 4.105], [4.85, 5.497, 5.39], [3.182, 1.971, 6.366], [7.143, 0.82, 2.002], [5.168, 8.869, 1.531], [0.236, 0.373, 0.835], [8.38, 2.528, 9.446], [7.296, 3.128, 4.657], [4.151, 6.367, 8.089], [1.621, 5.609, 9.713], [5.154, 3.221, 3.039], [8.596, 1.554, 6.536], [0.871, 2.163, 4.319], [2.518, 8.523, 8.71], [6.318, 4.598, 8.273]], "N": [[5.945, 5.77, 6.894], [8.559, 6.991, 6.091], [4.963, 5.245, 9.353], [6.863, 2.929, 8.529], [6.909, 8.907, 2.514], [1.142, 3.611, 3.203], [5.514, 0.554, 8.298], [3.574, 2.295, 2.664], [0.929, 5.635, 5.309], [2.528, 4.286, 0.809]], "O": [[7.019, 8.172, 7.759], [2.833, 6.879, 9.375], [8.456, 1.153, 0.763], [1.232, 1.743, 1.241], [5.759, 8.088, 9.903], [6.75, 2.217, 3.126], [4.3, 8.134, 7.777], [4.635, 7.136, 1.93], [4.019, 1.084, 5.112], [9.429, 1.9, 8.099], [1.64, 7.778, 7.224], [2.126, 0.893, 7.215], [4.416, 9.496, 3.157], [1.78, 0.612, 3.769], [7.833, 5.74, 8.573], [7.054, 9.143, 5.304], [7.528, 6.394, 1.134], [8.943, 6.596, 3.438], [9.185, 2.007, 4.97], [5.235, 4.357, 1.681], [8.717, 4.002, 0.381], [6.926, 1.972, 6.12], [3.319, 5.775, 6.618], [2.079, 3.082, 5.448], [3.353, 5.211, 4.073], [2.193, 7.736, 3.296], [5.62, 0.718, 1.064], [0.103, 6.305, 0.391], [4.216, 2.533, 9.739], [0.919, 9.48, 9.294], [5.009, 7.139, 4.523], [4.557, 2.805, 7.075], [9.808, 8.949, 1.964], [1.194, 5.23, 8.039], [5.652, 4.034, 4.548], [3.551, 9.663, 0.014], [9.082, 9.765, 6.851], [8.296, 4.516, 4.966], [9.633, 8.942, 4.563]], "Si": [[9.159, 5.875, 4.871], [5.915, 2.025, 7.477], [7.344, 6.677, 7.208], [3.473, 0.887, 3.625], [1.892, 4.491, 4.457], [2.071, 2.995, 1.896], [5.665, 8.771, 8.396], [8.628, 5.574, 0.17], [4.598, 0.983, 9.723], [1.649, 6.19, 6.815], [4.163, 4.061, 0.42], [8.559, 8.672, 5.686]]}}, "run_times": ["a learned potential's quench at 7 K/ps in LAMMPS, 4 melts to a run, 4 runs (399 atoms): 5,958 to 5,985 s each on 4 vCPUs (AMD EPYC).", "a learned potential's quench of 6 small cells in LAMMPS (81 atoms): 235 s on 4 vCPUs (AMD EPYC).", "r²SCAN relaxation, 6 runs (78 to 83 atoms): 18 to 45 s each on 16 vCPUs (AMD EPYC).", "r²SCAN single point, 6 runs (78 to 83 atoms): 7 to 15 s each on 16 vCPUs (AMD EPYC, Intel Xeon).", "HSE06 single point, 6 runs (78 to 83 atoms): 12 to 22 s each on 16 vCPUs (AMD EPYC, Intel Xeon)."]}